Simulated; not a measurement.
{"formula": "BaAg2Ga", "space_group": "P6_3/mmc", "property": "Bader charges", "method": {"name": "r²SCAN, with Bader's analysis of the density", "program": "our DFT code", "known_error": "In our tests on over 100 crystals, our DFT code's and VASP's mean charges of an element differed by 0.01 e in the median, and by about 0.3 e at most, in perchlorates, where our DFT code's match a calculation with all the electrons."}, "notes": ["A Bader charge is not an oxidation state: in a salt it's usually smaller, and in an alloy it also counts how the atoms share the space.", "Our own script averages the atoms' charges, and gives any maximum of the density on a bond between two like atoms of a non-metal or metalloid to those atoms.", "Electrons between the atoms, as in an electride, count as an atom's unless the density has a maximum there."], "caution": "The crystal's structure or ground state is in some doubt; see the notes after the results.", "structure": {"cell": {"a": 4.612, "c": 11.542}, "sites": [["Ba", "2c", "1/3", "2/3", 0.25], ["Ag", "4f", "1/3", "2/3", 0.544], ["Ga", "2a", 0, 0, 0]], "relaxed_in": "r²SCAN", "starting_structure": "a guess, made by putting other elements into a known structure and scaling its cell"}, "values": {"mean_charges_e": {"Ba": 1.26, "Ag": -0.55, "Ga": -0.17}, "mean_basin_volumes_Å3": {"Ba": 31.0, "Ag": 25.4, "Ga": 24.4}}, "ground_state": {"method": "r²SCAN", "program": "our DFT code", "energy_above_hull_meV_per_atom": 68, "magnetic_order": "none"}, "notes_on_the_results": {"notes": ["The remaining notes are on the crystal's structure and ground state.", "The crystal's relaxation moved far from the starting structure."]}, "run_times": {"this_property": ["Our DFT code, r²SCAN single point with Bader charges (8 atoms, 605 k-points): 21 s on 4 vCPUs (AMD EPYC)."]}}